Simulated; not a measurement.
{"formula": "Cs2LiCmI6", "space_group": "Fm-3m", "property": "effective masses", "method": {"name": "r²SCAN+rVV10 without spin–orbit coupling or phonons, as the bare bands' conductivity masses, averaged over each edge's carriers at 300 K", "program": "The DFT code and BoltzTraP2 26.3.1", "known_error": "We have no test on magnets or on bands as narrow as its electrons', whose masses depend strongly on the functional, and whose real carriers often hop as small polarons."}, "notes": ["The distance to the next band is the least at one k-point, among the states within 0.1 eV of the edge.", "A density-of-states mass is that of one band with both spins which would hold as many carriers.", "Spin–orbit coupling splits a degenerate valence top, and in our tests on nine cubic crystals made the holes' density-of-states mass 1.8 times lighter.", "The moments are held in their order, which a real crystal may have lost at 300 K. Another order, even of nearly the same energy, can halve or double a heavy mass.", "Values are capped at 50 mₑ. A heavier mass is only rough, and the interpolation's noise can make it far too light.", "In reality an actinide's 5f bands are much changed by spin–orbit coupling and by correlation, which are left out, so the figures for any edge that is made of them are only a rough guide.", "The remaining notes are on the crystal's structure and ground state.", "Nearly all the compounds of Cm from which the hull is built are copies of like elements' compounds, so a missing competing phase is likelier than usual.", "The gap of a halide in r²SCAN+rVV10 is typically 25 to 35% too narrow, by our tests.", "With spin–orbit coupling a gap in r²SCAN+rVV10 is usually too narrow, so it needn't be nearer the real one than the gap without.", "r²SCAN+rVV10 can choose the wrong magnetic order, or give one to a crystal that really has none."], "caution": "Some of these results are doubtful; see the notes after them.", "structure": {"cell": {"a": 11.948}, "sites": [["Cs", "8c", 0.25, 0.25, 0.25], ["Li", "4a", 0, 0, 0], ["Cm", "4b", 0.5, 0.5, 0.5], ["I", "24e", 0.2452, 0, 0]], "relaxed_in": "r²SCAN+rVV10", "starting_structure": "a guess, made by putting other elements into another crystal's structure, with its cell estimated from like compounds, by learned potentials and a fit to DFT's volumes"}, "values": {"electron_mass_mₑ": "over 50", "electron_density_of_states_mass_mₑ": 17, "effective_density_of_conduction_states_at_300_K_per_cm3": 1.8e+21, "conduction_bottom_at": "Γ", "distance_to_the_next_conduction_band_of_its_spin_eV": 0.08, "distance_to_the_conduction_bottom_of_the_other_spin_eV": 0.69, "hole_mass_mₑ": 1.3, "hole_density_of_states_mass_mₑ": 4.8, "effective_density_of_valence_states_at_300_K_per_cm3": 2.6e+20, "valence_top_at": "Γ", "distance_to_the_next_valence_band_of_its_spin_eV": 0.0, "distance_to_the_valence_top_of_the_other_spin_eV": 0.0}, "ground_state": {"method": "r²SCAN+rVV10", "program": "dft", "energy_above_hull_meV_per_atom": 3, "magnetic_order": "ferromagnetic", "kind_of_order_is_decided_in_this_method": false}, "notes_on_the_results": {"notes": ["Electrons, whose edge lies at Γ: 600 mₑ in all directions. Their density-of-states mass, that of one band with both spins which would hold as many carriers as all their valleys do, is 17.5 mₑ. At the edge's own wavevector, the next band of its spin lies 0.12 eV higher. Among the states within 0.1 eV of the edge, that vertical distance falls to about 0.08 eV. The other spin's edge lies about 0.69 eV higher.", "Three bands of one spin meet at the valence top, to within 5 meV.", "HSE06 puts the conduction bottom in the other spin, so the electrons' masses may differ from these.", "The remaining notes are on the crystal's structure and ground state.", "The magnetic order is undecided, since the lowest states are too close to rank with confidence. The spins lie 8.4 Å or more apart and hardly couple, so they would be paramagnetic at all but the lowest temperatures."]}, "run_times": {"this_property": ["r²SCAN+rVV10 single point with band energies, 6 runs (10 atoms, 128 k-points, spin-polarised): from 32 s (bands at 97 k-points) to 2.3 min (bands at 320 k-points) on 16 vCPUs, summing to 7.5 min.", "r²SCAN+rVV10 single point with band energies (10 atoms, 128 k-points, bands at 1 k-point, spin-polarised): 1.9 min on 4 vCPUs (Intel Xeon).", "BoltzTraP2, band interpolation and Boltzmann transport (10 atoms, 19 bands, 353 irreducible k-points): 10 s on 4 vCPUs (Intel Xeon).", "Together these used 2.1 vCPU-hours."]}}